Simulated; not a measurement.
{"material": "R-3c Ba₃W₂O₉(11-20) on R-3m LaCuO₂(11-20)", "family": "junctions of semiconductors and insulators", "design": {"substrate": "LaCuO2", "film": "Ba3W2O9", "fit": 1}, "method": "One abrupt interface between two stoichiometric slabs in vacuum, at 0 K, with the film strained to the substrate. Indices are on the axes of each space group's standard setting. Each crystal was relaxed beforehand in r²SCAN+rVV10 in VASP. The learned potential PET-MAD ranked its faces and endings, and with D3 chose the arrangement, and but for magnetic metals and some other magnets set the film's thinning and inner displacements and each slab's far face, which DFT holds as they are. r²SCAN+rVV10 in our DFT code (PAW, 480 eV, dipole correction) relaxed up to 6 Å on each side of the interface, and the same atoms of each slab alone, for up to three pairs of endings. The values are those of the pair with the highest work of separation less the cost of its two cuts, which is the potential's less what the bare slabs gain in DFT. Band edges are those of the unstrained bulk crystals in HSE06, plus any spin–orbit shift from r²SCAN in VASP, lined up by the atoms' potentials in each slab's middle, and followed to the interface along any field there.", "check_against_measurements": {"summary": "The valence offsets were compared with published measurements on 103 pairs, whatever face was measured, and the conduction offsets on 40, many of them derived from measured gaps. They were 0.91 and 0.93 eV off (root mean square). Half of the valence offsets were within 0.38 eV, but 19 missed by over 1 eV, and the worst by 3.9 eV. Sorted afterwards, those with a face that is said to be made neutral by a partly filled plane, or with a warning of a field, did no better than predicting no change, and those with a gap of over 6 eV were about 1.2 eV off. The work and the dipole are unchecked. About a fifth of the library was added after this comparison: most of its magnets, ordered alloys and semimetals, every crystal of over 24 atoms, and those with Pr, Nd or a noble gas.", "properties": {"valence offset": {"bar": "missed, with a mean error in a change of 0.92 eV, against a bar of 0.35 and 1.76 for predicting no change", "least_change_taken_as_resolved": "0.95 eV"}, "conduction offset": {"bar": "missed, with a mean error in a change of 0.70 eV, against a bar of 0.35 and 1.42 for predicting no change", "least_change_taken_as_resolved": "0.95 eV"}}}, "known_limit": "Our DFT code often warns that a k-mesh, which is shifted off Γ, lacks the crystal's symmetry. For 107 bulk crystals with that warning, the HSE06 gaps were within 0.1 eV of VASP's. Its effect on the slabs is untested.", "warnings": ["Only those faces of Ba₃W₂O₉ that have small cells were tried, so it may have one of lower energy.", "Nothing tests how far the two crystals would react in time, or whether this interface could be grown. Other faces, endings or oxygen contents can give very different values."], "substrate": {"formula": "LaCuO2", "space_group": "R-3m", "lattice_lengths_A": [3.832, 3.832, 16.906], "face": "(11-20)", "cells_in_the_ending": 1, "outer_planes_before_relaxing": "LaCuO₂, LaCuO₂ at 1.9 Å", "on_the_relaxed_bare_face": "each element's outermost atom lies at a depth of 0.0 Å for La, 0.1 Å for O and 0.1 Å for Cu", "hse06_gap_eV": 3.82, "r2scan_rvv10_gap_without_spin_orbit_coupling_eV": 2.72, "spin_orbit_coupling_included": true, "bare_ionisation_energy_eV": 4.74, "bare_electron_affinity_eV": 0.93}, "film": {"formula": "Ba3W2O9", "space_group": "R-3c", "lattice_lengths_A": [10.1, 10.1, 13.839], "face": "(11-20)", "cells_in_the_ending": 1, "outer_planes_before_relaxing": "Ba₃O₃, O₆ at 0.9 Å, W₄ at 1.7 Å, O₆ at 2.5 Å", "on_the_relaxed_bare_face": "each element's outermost atom lies at a depth of 0.0 Å for O, 0.1 Å for Ba and 1.5 Å for W", "note": "The lattice lengths are the unstrained crystal's, and the bare levels the strained film's.", "hse06_gap_eV": 4.92, "r2scan_rvv10_gap_without_spin_orbit_coupling_eV": 3.89, "spin_orbit_coupling_included": true, "bare_ionisation_energy_eV": 5.0, "bare_electron_affinity_eV": 0.08}, "fit": "1 cell of Ba₃W₂O₉(11-20) on 2 of LaCuO₂(11-20), with [1-10-1] along [2-201], in 74.8 Å² and 192 atoms; the film is strained by −3.4% and −4.1% in the plane and +2.9% along its normal", "values": {"valence_offset_eV": -1.26, "conduction_offset_eV": -0.15, "work_of_separation_J_per_m2": 0.75, "shortest_distance_across_A": 2.44, "interface_dipole_eV": -1.0, "alignment": "between types I and II, as the two conduction edges are nearly level"}, "standard_errors": {}, "definitions": {"valence_offset_eV": "The film's valence edge less the substrate's.", "conduction_offset_eV": "The film's conduction edge less the substrate's.", "work_of_separation_J_per_m2": "The energy to part the interface into two relaxed slabs, with the film still strained.", "shortest_distance_across_A": "The shortest distance between an atom of the substrate and one of the film.", "interface_dipole_eV": "How far joining raises the film's levels against the substrate's, from where a common vacuum level puts them."}, "search": ["the learned potential PET-MAD, with D3's dispersion, relaxed 32 placings, and has a work of separation of 0.86 J/m² for this one", "LaCuO₂ ends, before relaxing and in one cell of its face, in LaCuO₂, LaCuO₂ at 1.9 Å", "Ba₃W₂O₉ ends, before relaxing and in one cell of its face, in Ba₃O₃, O₆ at 0.9 Å, W₄ at 1.7 Å, O₆ at 2.5 Å"], "other_endings": [], "bonding": "shortest distance across 2.44 Å (O–La, the film's atom first); contacts within 1.17 times their covalent radii and 0.7 Å of both atoms' shortest: O–La 5.3 per nm² at 2.44–2.97 Å, Ba–O 2.7 per nm² at 2.73–3.08 Å, Ba–Cu 4.0 per nm² at 3.04–3.41 Å", "structure": {"cell_A": [[3.629, 6.178, 0.0], [-8.479, 6.178, 0.0], [0.0, 0.0, 51.2]], "symbols": "La Cu O O La Cu O O La Cu O O La Cu O O La Cu O O La Cu O O La Cu O O La Cu O O La Cu O O La Cu O O La Cu O O La Cu O O La Cu O O La Cu O O La Cu O O La Cu O O La Cu O O La Cu O O La Cu O O La Cu O O Ba Ba Ba O O O O O O O O O W W W W O O O O O O O O O Ba Ba Ba Ba Ba Ba O O O O O O O O O W W W W O O O O O O O O O Ba Ba Ba Ba Ba Ba O O O O O O O O O W W W W O O O O O O O O O Ba Ba Ba Ba Ba Ba O O O O O O O O O W W W W O O O O O O O O O Ba Ba Ba", "substrate_atoms": 80, "positions_from_the_learned_potential_A": [[-1.21, 3.09, 6.61], [0.6, 6.18, 6.76], [-3.89, 7.03, 6.7], [-0.97, 5.32, 6.7], [3.62, 6.17, 8.36], [-6.66, 9.26, 8.44], [-4.98, 9.87, 8.4], [0.13, 2.48, 8.41], [-3.64, 9.27, 10.37], [0.6, 6.18, 10.33], [-3.77, 6.84, 10.34], [-1.08, 5.52, 10.33], [-4.85, 12.36, 12.24], [-6.67, 9.27, 12.24], [-4.99, 9.92, 12.24], [0.14, 2.43, 12.24], [-3.64, 9.27, 14.16], [0.6, 6.18, 14.16], [-3.78, 6.84, 14.16], [-1.07, 5.52, 14.16], [-4.85, 12.36, 16.08], [-6.67, 9.27, 16.08], [-4.99, 9.92, 16.08], [0.14, 2.43, 16.08], [-3.64, 9.27, 17.99], [0.6, 6.18, 17.99], [-3.78, 6.84, 17.99], [-1.07, 5.52, 17.99], [3.57, 6.16, 19.96], [-6.62, 9.21, 19.98], [-4.96, 9.92, 19.89], [0.17, 2.4, 19.85], [-3.47, 9.39, 21.84], [0.49, 6.24, 21.85], [-3.89, 6.96, 21.61], [-1.17, 5.58, 21.86], [3.42, 6.1, 23.83], [-6.6, 9.08, 22.65], [-5.23, 10.1, 23.16], [0.42, 2.06, 23.29], [-3.63, 9.27, 6.61], [-5.46, 6.18, 6.76], [2.17, 7.03, 6.7], [-7.03, 5.32, 6.7], [-2.43, 6.17, 8.36], [-0.61, 9.26, 8.44], [-2.55, 3.69, 8.4], [-2.3, 8.66, 8.41], [-1.21, 3.09, 10.37], [-5.45, 6.18, 10.33], [2.28, 6.84, 10.34], [-7.14, 5.52, 10.33], [-2.43, 6.18, 12.24], [-0.61, 9.27, 12.24], [-2.56, 3.75, 12.24], [-2.29, 8.61, 12.24], [-1.21, 3.09, 14.16], [-5.45, 6.18, 14.16], [2.28, 6.84, 14.16], [-7.13, 5.52, 14.16], [-2.43, 6.18, 16.08], [-0.61, 9.27, 16.08], [-2.56, 3.75, 16.08], [-2.29, 8.61, 16.08], [-1.21, 3.09, 17.99], [-5.45, 6.18, 17.99], [2.28, 6.84, 17.99], [-7.13, 5.52, 17.99], [-2.41, 6.2, 19.86], [-4.18, 3.09, 19.86], [-2.52, 3.77, 19.88], [-2.23, 8.62, 19.83], [-1.16, 3.07, 21.86], [-5.59, 6.41, 21.74], [2.17, 6.8, 21.85], [-7.18, 5.64, 21.91], [-2.77, 6.09, 23.48], [-0.58, 9.04, 23.26], [-2.74, 3.8, 23.35], [-2.15, 8.29, 23.53], [-1.79, 3.78, 44.52], [-5.01, 11.99, 44.54], [-3.41, 7.93, 44.54], [-0.74, 8.88, 44.59], [0.79, 4.86, 44.59], [-6.02, 6.87, 44.51], [-2.93, 10.47, 43.86], [-5.5, 9.44, 43.87], [-3.85, 5.36, 43.86], [0.28, 2.19, 43.85], [-1.2, 6.39, 43.61], [1.25, 7.35, 43.62], [-0.5, 8.19, 42.96], [-5.48, 5.52, 43.1], [0.55, 5.54, 42.96], [-6.57, 8.22, 43.09], [-4.83, 7.35, 42.34], [-7.22, 6.39, 42.34], [-2.1, 8.42, 42.13], [2.16, 5.32, 42.13], [-3.1, 3.26, 42.12], [-0.47, 4.3, 42.11], [0.03, 6.87, 41.43], [-5.24, 4.88, 41.41], [-6.81, 8.86, 41.4], [-1.0, 1.7, 41.22], [-2.58, 5.87, 41.22], [-4.21, 9.96, 41.2], [-6.03, 6.87, 39.58], [-0.76, 8.95, 39.53], [0.82, 4.79, 39.53], [-4.98, 11.99, 39.45], [-3.44, 7.93, 39.45], [-1.78, 3.78, 39.29], [1.32, 7.42, 38.65], [-1.26, 6.32, 38.65], [0.32, 2.23, 38.63], [-3.89, 5.33, 38.63], [-5.41, 9.5, 38.51], [-3.02, 10.41, 38.51], [-4.73, 11.3, 37.78], [-1.26, 2.44, 37.8], [-3.69, 8.61, 37.78], [-2.31, 5.12, 37.8], [-0.59, 4.24, 37.07], [-2.98, 3.32, 37.08], [2.16, 5.33, 36.95], [-2.11, 8.41, 36.95], [-7.31, 6.32, 36.93], [-4.74, 7.42, 36.93], [-4.21, 9.96, 36.3], [-1.02, 1.75, 36.13], [-2.55, 5.81, 36.13], [-5.24, 4.79, 36.06], [-6.82, 8.95, 36.06], [0.03, 6.87, 36.01], [-1.79, 3.78, 34.38], [-5.0, 12.04, 34.34], [-3.42, 7.88, 34.34], [-0.74, 8.9, 34.26], [0.8, 4.84, 34.26], [-6.02, 6.87, 34.09], [-2.92, 10.5, 33.46], [-5.5, 9.41, 33.46], [-3.92, 5.32, 33.44], [0.35, 2.24, 33.44], [-1.17, 6.41, 33.32], [1.22, 7.32, 33.32], [-0.49, 8.21, 32.59], [-5.5, 5.53, 32.61], [0.55, 5.53, 32.59], [-6.55, 8.21, 32.61], [-4.83, 7.32, 31.88], [-7.22, 6.41, 31.88], [-2.08, 8.42, 31.76], [2.13, 5.32, 31.76], [-3.08, 3.23, 31.74], [-0.5, 4.33, 31.74], [0.03, 6.87, 31.1], [-5.26, 4.84, 30.94], [-6.79, 8.9, 30.94], [-1.0, 1.7, 30.86], [-2.58, 5.86, 30.86], [-4.21, 9.96, 30.81], [-6.02, 6.84, 29.23], [-0.77, 8.92, 29.2], [0.85, 4.76, 29.17], [-5.0, 11.99, 28.85], [-3.5, 8.0, 29.04], [-1.74, 3.73, 28.95], [1.37, 7.38, 28.21], [-1.27, 6.29, 28.33], [0.39, 2.18, 28.17], [-3.88, 5.29, 28.32], [-5.42, 9.52, 28.0], [-3.02, 10.48, 28.02], [-4.72, 11.27, 27.22], [-1.21, 2.42, 27.37], [-3.71, 8.55, 27.31], [-2.29, 5.05, 27.5], [-0.55, 4.23, 26.75], [-3.0, 3.29, 26.78], [2.21, 5.26, 26.26], [-2.02, 8.38, 26.72], [-7.35, 6.23, 26.17], [-4.74, 7.28, 26.57], [-4.14, 9.84, 25.87], [-1.04, 1.68, 25.74], [-2.54, 5.8, 25.85], [-5.22, 4.62, 25.82], [-6.77, 8.89, 25.67], [0.01, 6.94, 25.88]], "relaxed_positions_A": [[-1.21, 3.09, 6.61], [0.6, 6.18, 6.76], [-3.89, 7.03, 6.7], [-0.97, 5.32, 6.7], [3.62, 6.17, 8.36], [-6.66, 9.26, 8.44], [-4.98, 9.87, 8.4], [0.13, 2.48, 8.41], [-3.64, 9.27, 10.37], [0.6, 6.18, 10.33], [-3.77, 6.84, 10.34], [-1.08, 5.52, 10.33], [-4.85, 12.36, 12.24], [-6.67, 9.27, 12.24], [-4.99, 9.92, 12.24], [0.14, 2.43, 12.24], [-3.64, 9.27, 14.16], [0.6, 6.18, 14.16], [-3.78, 6.84, 14.16], [-1.07, 5.52, 14.16], [-4.85, 12.36, 16.08], [-6.67, 9.27, 16.08], [-4.99, 9.92, 16.08], [0.14, 2.43, 16.08], [-3.64, 9.27, 17.99], [0.6, 6.18, 17.99], [-3.78, 6.84, 17.99], [-1.07, 5.52, 17.99], [3.58, 6.16, 19.93], [-6.62, 9.21, 20.0], [-4.96, 9.92, 19.91], [0.18, 2.4, 19.87], [-3.48, 9.38, 21.85], [0.49, 6.25, 21.91], [-3.91, 6.96, 21.64], [-1.17, 5.59, 21.89], [3.41, 6.1, 23.79], [-6.57, 9.03, 22.63], [-5.23, 10.05, 23.25], [0.43, 2.08, 23.34], [-3.63, 9.27, 6.61], [-5.46, 6.18, 6.76], [2.17, 7.03, 6.7], [-7.03, 5.32, 6.7], [-2.43, 6.17, 8.36], [-0.61, 9.26, 8.44], [-2.55, 3.69, 8.4], [-2.3, 8.66, 8.41], [-1.21, 3.09, 10.37], [-5.45, 6.18, 10.33], [2.28, 6.84, 10.34], [-7.14, 5.52, 10.33], [-2.43, 6.18, 12.24], [-0.61, 9.27, 12.24], [-2.56, 3.75, 12.24], [-2.29, 8.61, 12.24], [-1.21, 3.09, 14.16], [-5.45, 6.18, 14.16], [2.28, 6.84, 14.16], [-7.13, 5.52, 14.16], [-2.43, 6.18, 16.08], [-0.61, 9.27, 16.08], [-2.56, 3.75, 16.08], [-2.29, 8.61, 16.08], [-1.21, 3.09, 17.99], [-5.45, 6.18, 17.99], [2.28, 6.84, 17.99], [-7.13, 5.52, 17.99], [-2.42, 6.2, 19.85], [-4.18, 3.09, 19.9], [-2.52, 3.76, 19.9], [-2.22, 8.63, 19.85], [-1.15, 3.08, 21.87], [-5.6, 6.43, 21.8], [2.17, 6.81, 21.86], [-7.18, 5.64, 21.94], [-2.77, 6.1, 23.49], [-0.58, 9.04, 23.3], [-2.72, 3.8, 23.4], [-2.16, 8.3, 23.58], [-1.79, 3.77, 44.54], [-5.01, 11.97, 44.56], [-3.41, 7.92, 44.56], [-0.74, 8.86, 44.61], [0.79, 4.85, 44.61], [-6.02, 6.85, 44.53], [-2.93, 10.46, 43.89], [-5.5, 9.43, 43.89], [-3.85, 5.35, 43.88], [0.28, 2.17, 43.88], [-1.2, 6.37, 43.63], [1.25, 7.33, 43.64], [-0.5, 8.18, 42.98], [-5.48, 5.5, 43.12], [0.55, 5.52, 42.98], [-6.57, 8.2, 43.12], [-4.83, 7.33, 42.36], [-7.22, 6.38, 42.36], [-2.1, 8.4, 42.15], [2.16, 5.31, 42.15], [-3.1, 3.25, 42.14], [-0.47, 4.28, 42.13], [0.03, 6.85, 41.45], [-5.24, 4.87, 41.43], [-6.8, 8.84, 41.43], [-1.0, 1.69, 41.25], [-2.58, 5.85, 41.24], [-4.21, 9.95, 41.22], [-6.03, 6.85, 39.6], [-0.76, 8.93, 39.55], [0.82, 4.78, 39.55], [-4.98, 11.97, 39.47], [-3.44, 7.91, 39.47], [-1.78, 3.76, 39.31], [1.32, 7.4, 38.67], [-1.26, 6.31, 38.68], [0.32, 2.21, 38.66], [-3.89, 5.32, 38.66], [-5.41, 9.49, 38.53], [-3.02, 10.4, 38.53], [-4.73, 11.29, 37.81], [-1.26, 2.42, 37.83], [-3.69, 8.6, 37.81], [-2.31, 5.11, 37.82], [-0.59, 4.22, 37.09], [-2.98, 3.31, 37.1], [2.16, 5.32, 36.97], [-2.11, 8.4, 36.97], [-7.31, 6.31, 36.96], [-4.74, 7.4, 36.96], [-4.21, 9.94, 36.32], [-1.02, 1.74, 36.16], [-2.55, 5.79, 36.16], [-5.24, 4.78, 36.08], [-6.82, 8.94, 36.08], [0.03, 6.86, 36.03], [-1.79, 3.77, 34.41], [-5.0, 12.02, 34.36], [-3.42, 7.87, 34.36], [-0.74, 8.88, 34.28], [0.8, 4.83, 34.28], [-6.02, 6.85, 34.12], [-2.92, 10.49, 33.48], [-5.5, 9.4, 33.48], [-3.92, 5.3, 33.46], [0.35, 2.23, 33.46], [-1.17, 6.4, 33.34], [1.22, 7.31, 33.34], [-0.49, 8.2, 32.61], [-5.5, 5.51, 32.63], [0.55, 5.51, 32.61], [-6.55, 8.2, 32.63], [-4.83, 7.31, 31.9], [-7.22, 6.4, 31.9], [-2.08, 8.41, 31.78], [2.13, 5.31, 31.78], [-3.07, 3.22, 31.76], [-0.5, 4.31, 31.76], [0.03, 6.85, 31.12], [-5.26, 4.83, 30.96], [-6.79, 8.88, 30.96], [-1.0, 1.69, 30.88], [-2.58, 5.85, 30.88], [-4.21, 9.94, 30.84], [-6.03, 6.83, 29.21], [-0.77, 8.89, 29.21], [0.86, 4.74, 29.17], [-5.0, 11.98, 28.91], [-3.5, 7.97, 29.08], [-1.74, 3.72, 28.99], [1.36, 7.37, 28.26], [-1.27, 6.27, 28.37], [0.39, 2.17, 28.22], [-3.89, 5.27, 28.36], [-5.41, 9.49, 28.06], [-3.01, 10.46, 28.08], [-4.72, 11.25, 27.28], [-1.2, 2.4, 27.4], [-3.7, 8.53, 27.35], [-2.3, 5.03, 27.54], [-0.55, 4.2, 26.79], [-2.99, 3.27, 26.83], [2.18, 5.23, 26.36], [-2.01, 8.36, 26.75], [-7.35, 6.22, 26.25], [-4.73, 7.26, 26.61], [-4.14, 9.83, 25.93], [-1.05, 1.65, 25.78], [-2.54, 5.78, 25.9], [-5.22, 4.6, 25.84], [-6.76, 8.88, 25.65], [0.0, 6.92, 25.9]], "largest_force_eV_per_A": 0.062}, "notes_on_the_results": {"warnings": ["In the slab of Ba₃W₂O₉, the elements' potentials have shifted from the bulk's by amounts that differ by 0.31 eV, and their mean places its edges."]}, "run_times": ["structure search with the learned potential PET-MAD and D3 (192 atoms): 510 s on 16 vCPUs (AMD EPYC).", "r²SCAN+rVV10 potentials and edges of a bulk crystal in our DFT code, 2 runs (4 to 28 atoms): 9 to 11 s each on 16 vCPUs (Intel Xeon).", "HSE06 band edges of a bulk crystal in our DFT code (4 atoms): 7 s on 16 vCPUs (AMD EPYC).", "HSE06 band edges of a bulk crystal in our DFT code (28 atoms): 9 s on 60 vCPUs (AMD EPYC).", "r²SCAN+rVV10 relaxation of a slab in our DFT code, 3 runs (80 to 192 atoms): 105 to 601 s each on 16 vCPUs (AMD EPYC, Intel Xeon).", "r²SCAN+rVV10 single point of a slab in our DFT code, 3 runs (80 to 192 atoms): 74 to 581 s each on 16 vCPUs (AMD EPYC, Intel Xeon)."]}